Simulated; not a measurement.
{"subject": "Segregation of Zn to the Σ11 (113)[1-10] symmetric tilt boundary of Rh (fcc)", "series": ["Guests at the Σ11 (113)[1-10] symmetric tilt boundary of Rh (fcc), in which the guest changes", "Zn at the grain boundaries of Rh (fcc), in which the boundary changes", "Zn at the Σ11 (113)[1-10] symmetric tilt boundary of fcc metals, in which the host changes"], "method": "Plane-wave PAW r²SCAN, at a cutoff of 450 eV, with no spin–orbit coupling, zero-point energy or entropy. The periodic cell has 168 sites and one guest for every 0.84 nm² of the boundary, 8.9 Å from its images. Its size is fixed, and its second boundary, whose atoms are held, is 13.9 Å away. The learned potential PET-MAD proposed forms at the boundary from 19 starts. r²SCAN relaxed 4 of those forms, mostly the likeliest to be lowest. The perfect crystal, in a cell of 108 sites, was searched likewise. The starts had the guest both on sites and in holes, and an atom that it replaces goes to the perfect crystal. A guest beside a vacancy wasn't tried, and a large one may lie lower there. Relaxations ran to 0.015 eV/Å, looser than the program's default, on 5 k-points with a Gaussian smearing of 0.25 eV. Each energy is a single point on 24 k-points, at a smearing of 0.15 eV, with a search for lower electronic states, extrapolated to no smearing. In those the program solves a few k-points and interpolates to the rest, which isn't its default, and the search's trials take a coarser mesh. The other cells' meshes are about as dense. The other methods are such single points on r²SCAN's lowest structures, scaled to their own volume of Rh: PBEsol (360 eV, lengths × 0.9943) and RPBE (360 eV, lengths × 1.0142). Neighbours are an element's atoms up to 1.25 times as far as its nearest. A segregation energy is a form's energy less that of the guest's lowest form in the perfect crystal, so a negative one means that the boundary binds it. Whether the guest would dissolve or precipitate isn't tested.", "known_errors": "In our tests on 14 cases in metals, twice the area moved the lowest segregation energy by 0.04 eV on average (6% of the mean size, and at most 0.20 eV), and the change in the work of separation by 0.05 eV on average (5% of the mean size, and at most 0.39 eV). Harder searches on other potentials found a form over 0.05 eV lower, in the bulk or at the boundary, in none of 40 random cases, and on the faces in 1 of 40.", "lab_check": "This sort missed its lab check, of segregation energies in metals. Differences between guests' enthalpies in one metal were off by 0.43 eV, or 139% of their measured size. The median of three of our higher-energy boundaries stood for a polycrystal. Ours is the lowest site's energy at 0 K, while a measurement is made hot, and averages over many sites.", "clean_boundary": {"method": "r²SCAN", "crystal": "fcc", "sigma": 11, "disorientation_deg": 50.48, "energy_J_m2": 0.515, "excess_volume_A": 0.12, "work_of_separation_J_m2": 4.86, "roomiest_hole_radius_A": 2.05, "roomiest_hole_radius_in_the_bulk_A": 1.9, "repeat_in_coincidence_cells": 1, "found_by": "A search of 3,020 trials on interatomic potentials, ranked by the learned PET-MAD, varied the grains' slide, the boundary's number of atoms and its repeat, at the crystal's composition. r²SCAN relaxed the lowest candidates, and this is the lowest of those that ended soundly, or the simplest that ties with it."}, "in_the_perfect_crystal": [{"form": "in place of Rh", "r²SCAN": {"site_without_the_guest": {"neighbours": "12 Rh at a mean 2.69 Å", "Voronoi_volume_A3": 13.7}, "guest_to_neighbours_A": {"Rh": [2.69, 2.69, 2.69, 2.69, 2.69, 2.69, 2.69, 2.69, 2.69, 2.69, 2.69, 2.69]}, "guest_Voronoi_volume_A3": 13.7, "largest_move_of_the_host_A": 0.01, "guest_Bader_charge_e": 0.52}}], "at_the_boundary": [{"form": "in place of Rh, 1.3 Å from the plane", "such_places_per_nm2": 16.7, "r²SCAN": {"site_without_the_guest": {"neighbours": "11 Rh at a mean 2.67 Å", "Voronoi_volume_A3": 14.1}, "guest_to_neighbours_A": {"Rh": [2.52, 2.65, 2.65, 2.65, 2.65, 2.66, 2.69, 2.69, 2.74, 2.74, 2.75]}, "guest_Voronoi_volume_A3": 14.1, "largest_move_of_the_host_A": 0.03, "guest_Bader_charge_e": 0.5, "segregation_energy_eV": -0.13}}, {"form": "in place of Rh, on the plane (the roomiest site)", "such_places_per_nm2": 8.35, "r²SCAN": {"site_without_the_guest": {"neighbours": "12 Rh at a mean 2.73 Å", "Voronoi_volume_A3": 14.5}, "guest_to_neighbours_A": {"Rh": [2.7, 2.7, 2.71, 2.71, 2.71, 2.71, 2.71, 2.72, 2.77, 2.77, 2.77, 2.77]}, "guest_Voronoi_volume_A3": 14.6, "largest_move_of_the_host_A": 0.03, "guest_Bader_charge_e": 0.51, "segregation_energy_eV": -0.1}}, {"form": "in place of Rh, 3.5 Å from the plane (the tightest site)", "such_places_per_nm2": 16.7, "r²SCAN": {"site_without_the_guest": {"neighbours": "12 Rh at a mean 2.68 Å", "Voronoi_volume_A3": 13.6}, "guest_to_neighbours_A": {"Rh": [2.66, 2.66, 2.67, 2.67, 2.67, 2.68, 2.68, 2.69, 2.69, 2.71, 2.71, 2.72]}, "guest_Voronoi_volume_A3": 13.6, "largest_move_of_the_host_A": 0.02, "guest_Bader_charge_e": 0.52, "segregation_energy_eV": -0.02}}, {"form": "in place of Rh, 2.3 Å from the plane", "such_places_per_nm2": 16.7, "r²SCAN": {"site_without_the_guest": {"neighbours": "12 Rh at a mean 2.69 Å", "Voronoi_volume_A3": 13.8}, "guest_to_neighbours_A": {"Rh": [2.65, 2.65, 2.65, 2.69, 2.69, 2.69, 2.69, 2.71, 2.71, 2.71, 2.73, 2.73]}, "guest_Voronoi_volume_A3": 13.8, "largest_move_of_the_host_A": 0.02, "guest_Bader_charge_e": 0.51, "segregation_energy_eV": 0.03}}], "lowest_form": {"segregation_energy_eV": {"r²SCAN": -0.13, "PBEsol": -0.16, "RPBE": -0.13}, "agreement": "The methods agree on the sign. In r²SCAN, PBEsol and RPBE the boundary binds the guest. They span 0.03 eV, or 19% of the largest."}, "cohesion": {"method": "The cell is parted at the weakest cut that was found for the clean boundary (others may be as weak) by 13 Å of vacuum, with a dipole correction, and relaxed. The change in the work of separation is the guest's energy on the faces less that in its lowest form at the boundary (Rice and Wang's measure), so a positive one strengthens it and a negative one embrittles it. This is ideal brittle parting, with no plasticity, and it matters only as far as the guest gathers there. r²SCAN relaxed 3 of the potential's forms on the faces.", "lab_check": "This sort passed its lab check, of the sign of a guest's effect on cohesion in metals. Most of those measurements are loose, and the size of the change is unchecked.", "with_the_guest_in_its_lowest_form_on_or_just_under_either_face": {"form": "added, 1.1 Å beyond the outermost plane of a face", "r²SCAN": {"guest_to_neighbours_A": {"Rh": [2.53, 2.53, 2.6, 2.6, 2.69]}, "largest_move_of_the_host_A": 0.06, "guest_Bader_charge_e": 0.34, "change_in_work_function_eV": -0.1, "segregation_energy_eV": -0.68}, "change_in_work_of_separation_eV_per_guest": {"r²SCAN": -0.54, "PBEsol": -0.67, "RPBE": -0.56}, "at_this_coverage": {"r²SCAN": {"J_m2": -0.1, "percent_of_the_clean_work": -2.1}}, "agreement": "The methods agree on the sign. In r²SCAN, PBEsol and RPBE it lowers the work of separation of the boundary. They span 0.13 eV, or 19% of the largest."}, "with_the_guest_left_where_that_cut_finds_it": {"form": "in place of Rh, in the outermost plane of a face", "r²SCAN": {"site_without_the_guest": {"neighbours": "7 Rh at a mean 2.63 Å"}, "guest_to_neighbours_A": {"Rh": [2.62, 2.62, 2.63, 2.63, 2.68, 2.71, 2.71]}, "largest_move_of_the_host_A": 0.04, "guest_Bader_charge_e": 0.35, "change_in_work_function_eV": -0.06, "segregation_energy_eV": -0.67}, "change_in_work_of_separation_eV_per_guest": {"r²SCAN": -0.54, "PBEsol": -0.67, "RPBE": -0.54}, "at_this_coverage": {"r²SCAN": {"J_m2": -0.1, "percent_of_the_clean_work": -2.1}}, "agreement": "The methods agree on the sign. In r²SCAN, PBEsol and RPBE it lowers the work of this parting, which isn't the easiest. They span 0.13 eV, or 19% of the largest."}}, "structure": {"about": "The lowest form at the boundary, relaxed in r²SCAN, in Å, from the guest outwards. The boundary is normal to z.", "cell": [[9.406, 4.457, 0.0], [0.0, 8.913, 0.0], [0.0, 0.0, 27.75]], "atoms": "Zn 0.00 0.00 0.00; Rh 0.00 0.02 2.52; Rh -1.35 2.02 -1.06; Rh 1.35 2.02 -1.06; Rh -1.34 -0.41 -2.25; Rh 1.34 -0.41 -2.25; Rh 0.00 -2.44 -1.06; Rh -2.69 0.00 0.00; Rh 2.69 0.00 0.00; Rh 1.35 -2.02 1.26; Rh -1.35 -2.02 1.26; Rh 0.00 2.44 1.27; Rh 2.69 0.00 2.53; Rh -2.69 0.00 2.53; Rh 0.00 1.62 -3.37; Rh -2.68 -2.43 -1.06; Rh 2.68 -2.43 -1.06; Rh 2.68 2.42 1.26; Rh -2.69 2.42 1.26; Rh 0.00 -2.43 3.57; Rh -1.34 2.02 3.58; Rh 1.34 2.02 3.58; Rh 0.00 -0.81 -4.52; Rh -2.69 1.62 -3.38; Rh 2.69 1.62 -3.38; Rh -1.34 -2.84 -3.38; Rh 1.34 -2.84 -3.38; Rh 0.00 4.04 -2.24; Rh -4.03 -0.41 -2.25; Rh 4.03 -0.41 -2.25; Rh -4.03 2.02 -1.06; Rh 4.03 2.02 -1.06; Rh -1.35 -4.45 0.00; Rh 1.35 4.46 0.00; Rh 4.03 -2.03 1.26; Rh -4.03 -2.03 1.26; Rh 1.34 -0.42 4.77; Rh -1.35 -0.42 4.77; Rh -2.69 -2.44 3.59; Rh 2.69 -2.44 3.59; Rh -1.35 -4.45 2.53; Rh 1.35 4.46 2.53; Rh -2.69 -0.82 -4.54; Rh 2.69 -0.82 -4.53; Rh 2.69 4.05 -2.25; Rh -4.03 2.02 3.59; Rh 4.03 2.02 3.59; Rh -1.34 1.21 -5.67; Rh 1.34 1.21 -5.67; Rh -1.34 3.64 -4.53; Rh 1.35 3.64 -4.53; Rh -4.03 -2.85 -3.38; Rh -2.69 -4.87 -2.25; Rh -4.03 -4.45 -0.01; Rh 4.03 4.46 -0.01; Rh 0.00 1.62 5.91; Rh 0.00 4.04 4.77; Rh -4.03 -0.41 4.77; Rh 4.03 -0.41 4.77; Rh 4.03 4.46 2.53; Rh -4.03 -4.46 2.53; Rh 0.00 -3.25 -5.67; Rh -2.69 1.62 5.91; Rh 2.69 1.62 5.91; Rh 1.34 -2.84 5.91; Rh -1.34 -2.84 5.91; Rh 2.69 4.04 4.77; Rh 1.34 -1.22 -6.82; Rh -1.34 -1.22 -6.82; Rh -4.03 1.21 -5.67; Rh 4.03 1.21 -5.67; Rh -2.68 -3.25 -5.68; Rh 4.03 3.64 -4.53; Rh 0.00 -0.82 7.05; Rh -2.69 -4.87 4.77; Rh 0.00 3.23 -6.82; Rh -2.68 -0.81 7.05; Rh 2.69 -0.81 7.05; Rh -4.03 -2.84 5.91; Rh 0.00 0.80 -7.96; Rh -4.03 -1.22 -6.81; Rh 4.03 -1.22 -6.81; Rh 2.69 3.23 -6.82; Rh 4.03 6.07 -3.38; Rh -4.03 -5.27 -4.53; Rh -1.34 3.64 7.05; Rh 1.35 3.64 7.05; Rh -1.34 1.21 8.20; Rh 1.34 1.21 8.20; Rh -2.69 0.80 -7.97; Rh 2.69 0.80 -7.97; Rh 2.69 5.66 -5.68; Rh 0.00 -3.25 8.20; Rh -1.34 -3.66 -7.97; Rh 1.34 -3.66 -7.97; Rh 4.03 3.64 7.05; Rh -4.03 1.21 8.20; Rh 4.03 1.21 8.20; Rh -2.69 -3.25 8.20; Rh 0.00 -1.62 -9.11; Rh -2.69 -5.68 -6.82; Rh 4.03 6.07 5.91; Rh -1.34 -1.22 9.35; Rh 1.34 -1.22 9.35; Rh -1.34 2.83 -9.10; Rh 1.35 2.83 -9.10; Rh -2.69 -1.62 -9.10; Rh 2.69 -1.62 -9.11; Rh -4.03 -3.66 -7.97; Rh -4.03 -5.27 7.05; Rh 0.00 3.23 9.35; Rh 2.69 3.23 9.35; Rh 4.03 -1.22 9.34; Rh -4.03 -1.22 9.34; Rh 2.69 5.67 8.20; Rh 4.03 2.83 -9.10; Rh 4.03 5.26 -7.97; Rh -1.34 0.40 -10.29; Rh 1.34 0.40 -10.29; Rh 0.00 0.80 10.49; Rh -2.69 0.80 10.49; Rh 2.69 0.80 10.49; Rh -4.03 0.40 -10.28; Rh 4.03 0.40 -10.29; Rh 0.00 -4.06 -10.29; Rh -1.34 -3.65 10.49; Rh 1.34 -3.65 10.49; Rh -2.69 -5.68 9.35; Rh -2.69 -4.06 -10.29; Rh 0.00 2.41 -11.35; Rh -1.34 -2.04 -11.35; Rh 1.35 -2.04 -11.35; Rh -4.03 -6.08 -9.10; Rh 2.69 4.85 -10.29; Rh 0.00 -1.62 11.63; Rh -4.03 -3.65 10.49; Rh -2.69 2.41 -11.35; Rh 2.69 2.41 -11.35; Rh 1.34 2.83 11.63; Rh -1.34 2.83 11.63; Rh -2.69 -1.62 11.63; Rh 2.69 -1.62 11.63; Rh -4.03 -2.04 -11.35; Rh 4.03 -2.04 -11.35; Rh 4.03 5.26 10.49; Rh 0.00 -0.01 -12.61; Rh 4.03 2.83 11.63; Rh 1.34 0.40 12.81; Rh -1.34 0.40 12.81; Rh -2.69 -0.01 -12.61; Rh 2.69 -0.01 -12.61; Rh -4.03 0.40 12.81; Rh 4.03 0.40 12.81; Rh 1.35 4.44 -12.61; Rh 0.00 -4.06 12.81; Rh -1.34 -4.47 -12.61; Rh -2.69 -4.06 12.81; Rh -4.03 -6.08 11.63; Rh 2.69 4.85 12.81; Rh 4.03 4.44 -12.61; Rh -4.03 -4.47 -12.61; Rh 0.00 2.41 13.87; Rh -1.34 -2.04 13.87; Rh 1.35 -2.04 13.87; Rh -2.69 2.41 13.87; Rh 2.69 2.41 13.87; Rh -4.03 -2.04 13.87; Rh 4.03 -2.04 13.87"}, "run_times": ["relaxations with the learned potential PET-MAD, which propose the guest's sites, 3 runs (108 to 168 atoms): 60 to 165 s each on 16 vCPUs (AMD EPYC, Intel Xeon).", "r²SCAN relaxation, 3 runs (108 to 109 atoms): 100 to 184 s each on 8 vCPUs (AMD EPYC).", "r²SCAN single point, with a search for lower electronic states, in the DFT code, 7 runs (108 to 169 atoms): 33 to 262 s each on one H200.", "r²SCAN single point, with a search for lower electronic states, in the DFT code (108 atoms): 470 s on 16 vCPUs (AMD EPYC).", "PBEsol stresses of the perfect crystal, for its lattice, in the DFT code (1 atoms): 6 s on 16 vCPUs (AMD EPYC).", "PBEsol single point, with a search for lower electronic states, in the DFT code, 2 runs (108 atoms): 144 to 248 s each on 8 vCPUs (AMD EPYC).", "RPBE stresses of the perfect crystal, for its lattice, in the DFT code (1 atoms): 5 s on 16 vCPUs (AMD EPYC).", "RPBE single point, with a search for lower electronic states, in the DFT code, 2 runs (108 atoms): 247 to 381 s each on 8 vCPUs (AMD EPYC).", "r²SCAN relaxation, 6 runs (168 to 169 atoms): 14 to 26 s each on one H200.", "r²SCAN relaxation, 4 runs (168 atoms): 205 to 269 s each on 16 vCPUs (AMD EPYC, Intel Xeon).", "r²SCAN single point, with a search for lower electronic states, in the DFT code, 2 runs (168 atoms): 72 to 74 s each on one H100.", "PBEsol single point, with a search for lower electronic states, in the DFT code, 4 runs (168 to 169 atoms): 34 to 43 s each on one H200.", "PBEsol single point, with a search for lower electronic states, in the DFT code (168 atoms): 33 s on one H100.", "RPBE single point, with a search for lower electronic states, in the DFT code, 3 runs (168 to 169 atoms): 37 to 48 s each on one H200.", "RPBE single point, with a search for lower electronic states, in the DFT code, 2 runs (168 atoms): 42 to 52 s each on one H100.", "r²SCAN relaxation (168 atoms): 22 s on one H100."]}